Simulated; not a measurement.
{"series": "Guests on sites of Ru at the coherent twin boundary on (1 0 -1 2) in hcp Ru", "what_changes": "the guest", "about": "These values are gathered from the members' own records, and the series may have further members that aren't given here. A pair of members is compared in the methods that have both. The methods disagree on it if two put it in opposite orders, each by more than any stated margin, and it's otherwise too close to tell if one is within that margin. Signs are counted likewise. A percentage is null where the mean size is within the margin. Agreement between methods doesn't show that they're right.", "quantities": [{"quantity": "the segregation energy on the tighter site in the fault's middle plane, in eV", "methods_and_checks": ["Each energy is against a site far from the fault, and is negative where the fault binds the guest. r²SCAN relaxed a member in our DFT code, with plane waves and PAW, and any other functional is a single point on that structure, scaled to its own volume but for HSE06 and TASK. These segregation energies haven't been checked against measurements."], "members": [{"member": "a vacancy of Ru", "note": "The two farthest sites differ by 0.044 eV, or 4% of the largest energy near the fault, so the reference is that uncertain.", "r2SCAN": -1.126, "PBEsol": -1.208, "RPBE": -1.046}, {"member": "Li on a site of Ru", "note": "The two farthest sites differ by 0.041 eV, or 7% of the largest energy near the fault, so the reference is that uncertain.", "r2SCAN": -0.569, "PBEsol": -0.619, "RPBE": -0.504}, {"member": "Be on a site of Ru", "note": "The two farthest sites differ by 0.037 eV, or 4% of the largest energy near the fault, so the reference is that uncertain.", "r2SCAN": -1.011, "PBEsol": -1.052, "RPBE": -0.942}, {"member": "Mg on a site of Ru", "note": "The two farthest sites differ by 0.038 eV, or 8% of the largest energy near the fault, so the reference is that uncertain.", "r2SCAN": -0.164, "PBEsol": -0.171, "RPBE": -0.11}, {"member": "Al on a site of Ru", "note": "The two farthest sites differ by 0.034 eV, or 6% of the largest energy near the fault, so the reference is that uncertain.", "r2SCAN": -0.526, "PBEsol": -0.534, "RPBE": -0.474}, {"member": "Si on a site of Ru", "note": "The two farthest sites differ by 0.034 eV, or 3% of the largest energy near the fault, so the reference is that uncertain.", "r2SCAN": -1.063, "PBEsol": -1.064, "RPBE": -0.99}, {"member": "P on a site of Ru", "note": "The two farthest sites differ by 0.043 eV, or 3% of the largest energy near the fault, so the reference is that uncertain.", "r2SCAN": -1.543, "PBEsol": -1.56, "RPBE": -1.446}, {"member": "S on a site of Ru", "note": "The two farthest sites differ by 0.063 eV, or 4% of the largest energy near the fault, so the reference is that uncertain. The guest lies 0.47 Å off its site at the reference, and not every direction was tried at each site. ", "r2SCAN": -1.481, "PBEsol": -1.55, "RPBE": -1.332}, {"member": "Ca on a site of Ru", "note": "The two farthest sites differ by 0.044 eV, or 3% of the largest energy near the fault, so the reference is that uncertain.", "r2SCAN": 0.277, "PBEsol": 0.233, "RPBE": 0.302}, {"member": "Sc on a site of Ru", "note": "The two farthest sites differ by 0.030 eV, or 4% of the largest energy near the fault, so the reference is that uncertain.", "r2SCAN": 0.087, "PBEsol": 0.067, "RPBE": 0.113}, {"member": "Ti on a site of Ru", "r2SCAN": -0.2, "PBEsol": -0.199, "RPBE": -0.154}, {"member": "V on a site of Ru", "r2SCAN": -0.407, "PBEsol": -0.391, "RPBE": -0.341}, {"member": "Cr on a site of Ru", "note": "The guest's moment differs by over 1 μB between sites, so their energies are of unlike magnetic states. In PBEsol the largest moments at the main sites are 0, 0 and 0 μB, unlike r²SCAN's, so its energies are of another magnetic state. In RPBE the largest moments at the main sites are 0, 0 and 1.73 μB, unlike r²SCAN's, so its energies are of another magnetic state.", "r2SCAN": -0.412, "PBEsol": -0.495, "RPBE": -0.434}, {"member": "Mn on a site of Ru", "note": "In PBEsol the largest moments at the main sites are 1.51, 1.03 and 2.54 μB, unlike r²SCAN's, so its energies are of another magnetic state. In RPBE the largest moments at the main sites are 2.4, 1.96 and 3.02 μB, unlike r²SCAN's, so its energies are of another magnetic state. r²SCAN gave the host's atoms moments of up to 0.21 μB, though it isn't a magnet. It tends to overstate metals' magnetism.", "r2SCAN": -0.354, "PBEsol": -0.509, "RPBE": -0.391}, {"member": "Co on a site of Ru", "note": "In PBEsol the largest moments at the main sites are 0, 0 and 0.84 μB, unlike r²SCAN's, so its energies are of another magnetic state. In RPBE the largest moments at the main sites are 0.58, 0.59 and 1.34 μB, unlike r²SCAN's, so its energies are of another magnetic state.", "r2SCAN": -0.498, "PBEsol": -0.503, "RPBE": -0.417}, {"member": "Ni on a site of Ru", "note": "The two farthest sites differ by 0.029 eV, or 6% of the largest energy near the fault, so the reference is that uncertain.", "r2SCAN": -0.48, "PBEsol": -0.507, "RPBE": -0.41}, {"member": "Cu on a site of Ru", "note": "The two farthest sites differ by 0.036 eV, or 8% of the largest energy near the fault, so the reference is that uncertain.", "r2SCAN": -0.457, "PBEsol": -0.492, "RPBE": -0.388}, {"member": "Zn on a site of Ru", "note": "The two farthest sites differ by 0.037 eV, or 8% of the largest energy near the fault, so the reference is that uncertain.", "r2SCAN": -0.447, "PBEsol": -0.478, "RPBE": -0.376}, {"member": "Ga on a site of Ru", "note": "The two farthest sites differ by 0.036 eV, or 6% of the largest energy near the fault, so the reference is that uncertain.", "r2SCAN": -0.568, "PBEsol": -0.587, "RPBE": -0.496}, {"member": "Ge on a site of Ru", "note": "The two farthest sites differ by 0.036 eV, or 4% of the largest energy near the fault, so the reference is that uncertain.", "r2SCAN": -0.81, "PBEsol": -0.82, "RPBE": -0.733}, {"member": "As on a site of Ru", "note": "The two farthest sites differ by 0.043 eV, or 4% of the largest energy near the fault, so the reference is that uncertain.", "r2SCAN": -1.06, "PBEsol": -1.071, "RPBE": -0.972}, {"member": "Se on a site of Ru", "note": "The two farthest sites differ by 0.060 eV, or 5% of the largest energy near the fault, so the reference is that uncertain.", "r2SCAN": -1.142, "PBEsol": -1.153, "RPBE": -1.021}, {"member": "Y on a site of Ru", "note": "The two farthest sites differ by 0.036 eV, or 2% of the largest energy near the fault, so the reference is that uncertain.", "r2SCAN": 0.405, "PBEsol": 0.374, "RPBE": 0.402}, {"member": "Zr on a site of Ru", "r2SCAN": 0.263, "PBEsol": 0.263, "RPBE": 0.262}, {"member": "Nb on a site of Ru", "note": "r²SCAN in VASP gave no result, as its run crashed, or ran out of time or memory.", "r2SCAN": 0.095, "PBEsol": 0.117, "RPBE": 0.103}, {"member": "Mo on a site of Ru", "r2SCAN": -0.001, "PBEsol": 0.024, "RPBE": 0.009}, {"member": "Rh on a site of Ru", "r2SCAN": 0.037, "PBEsol": 0.028, "RPBE": 0.037}, {"member": "Pd on a site of Ru", "r2SCAN": 0.08, "PBEsol": 0.062, "RPBE": 0.081}, {"member": "Ag on a site of Ru", "note": "The two farthest sites differ by 0.034 eV, or 6% of the largest energy near the fault, so the reference is that uncertain.", "r2SCAN": 0.119, "PBEsol": 0.096, "RPBE": 0.123}, {"member": "Cd on a site of Ru", "note": "The two farthest sites differ by 0.036 eV, or 6% of the largest energy near the fault, so the reference is that uncertain.", "r2SCAN": 0.141, "PBEsol": 0.118, "RPBE": 0.151}, {"member": "In on a site of Ru", "note": "The two farthest sites differ by 0.035 eV, or 6% of the largest energy near the fault, so the reference is that uncertain.", "r2SCAN": 0.084, "PBEsol": 0.07, "RPBE": 0.097}, {"member": "Sn on a site of Ru", "note": "The two farthest sites differ by 0.033 eV, or 7% of the largest energy near the fault, so the reference is that uncertain.", "r2SCAN": -0.069, "PBEsol": -0.074, "RPBE": -0.053}, {"member": "Sb on a site of Ru", "note": "The two farthest sites differ by 0.033 eV, or 8% of the largest energy near the fault, so the reference is that uncertain.", "r2SCAN": -0.285, "PBEsol": -0.28, "RPBE": -0.261}, {"member": "Te on a site of Ru", "note": "The two farthest sites differ by 0.037 eV, or 7% of the largest energy near the fault, so the reference is that uncertain.", "r2SCAN": -0.502, "PBEsol": -0.494, "RPBE": -0.464}, {"member": "Hf on a site of Ru", "r2SCAN": 0.235, "PBEsol": 0.242, "RPBE": 0.251}, {"member": "Ta on a site of Ru", "r2SCAN": 0.092, "PBEsol": 0.12, "RPBE": 0.108}, {"member": "W on a site of Ru", "r2SCAN": -0.003, "PBEsol": 0.035, "RPBE": 0.01}, {"member": "Re on a site of Ru", "r2SCAN": -0.019, "PBEsol": 0.01, "RPBE": -0.018}, {"member": "Os on a site of Ru", "r2SCAN": 0.014, "PBEsol": 0.028, "RPBE": 0.004}, {"member": "Ir on a site of Ru", "r2SCAN": 0.07, "PBEsol": 0.074, "RPBE": 0.054}, {"member": "Pt on a site of Ru", "r2SCAN": 0.131, "PBEsol": 0.127, "RPBE": 0.114}, {"member": "Pb on a site of Ru", "note": "The two farthest sites differ by 0.035 eV, or 5% of the largest energy near the fault, so the reference is that uncertain.", "r2SCAN": 0.115, "PBEsol": 0.116, "RPBE": 0.119}], "agreement": {"margin": 0.01, "all methods": {"on_each_member's_sign": {"agree": 38, "disagree": 0, "too_close_to_tell": 4}, "on_each_pair's_order": {"agree": 803, "disagree": 15, "too_close_to_tell": 43}}, "PBEsol against r2SCAN": {"on_each_member's_sign": {"agree": 39, "disagree": 0, "too_close_to_tell": 3}, "on_each_pair's_order": {"agree": 811, "disagree": 11, "too_close_to_tell": 39}, "mean_difference": -0.0156, "mean_absolute_difference_as_percent_of_the_mean_size": 6.0, "mean_absolute_difference_in_changes_between_members_as_percent_of_their_mean_size": 6.5}, "RPBE against r2SCAN": {"on_each_member's_sign": {"agree": 39, "disagree": 0, "too_close_to_tell": 3}, "on_each_pair's_order": {"agree": 826, "disagree": 7, "too_close_to_tell": 28}, "mean_difference": 0.0362, "mean_absolute_difference_as_percent_of_the_mean_size": 9.9, "mean_absolute_difference_in_changes_between_members_as_percent_of_their_mean_size": 8.5}}}, {"quantity": "the segregation energy on the roomier site in the fault's middle plane, in eV", "methods_and_checks": ["Each energy is against a site far from the fault, and is negative where the fault binds the guest. r²SCAN relaxed a member in our DFT code, with plane waves and PAW, and any other functional is a single point on that structure, scaled to its own volume but for HSE06 and TASK. These segregation energies haven't been checked against measurements."], "members": [{"member": "a vacancy of Ru", "note": "The two farthest sites differ by 0.044 eV, or 4% of the largest energy near the fault, so the reference is that uncertain.", "r2SCAN": -0.074, "PBEsol": -0.056, "RPBE": -0.079}, {"member": "Li on a site of Ru", "note": "The two farthest sites differ by 0.041 eV, or 7% of the largest energy near the fault, so the reference is that uncertain.", "r2SCAN": -0.229, "PBEsol": -0.222, "RPBE": -0.226}, {"member": "Be on a site of Ru", "note": "The two farthest sites differ by 0.037 eV, or 4% of the largest energy near the fault, so the reference is that uncertain.", "r2SCAN": 0.254, "PBEsol": 0.235, "RPBE": 0.237}, {"member": "Mg on a site of Ru", "note": "The two farthest sites differ by 0.038 eV, or 8% of the largest energy near the fault, so the reference is that uncertain.", "r2SCAN": -0.465, "PBEsol": -0.497, "RPBE": -0.465}, {"member": "Al on a site of Ru", "note": "The two farthest sites differ by 0.034 eV, or 6% of the largest energy near the fault, so the reference is that uncertain.", "r2SCAN": -0.017, "PBEsol": -0.066, "RPBE": -0.032}, {"member": "Si on a site of Ru", "note": "The two farthest sites differ by 0.034 eV, or 3% of the largest energy near the fault, so the reference is that uncertain.", "r2SCAN": 0.273, "PBEsol": 0.23, "RPBE": 0.231}, {"member": "P on a site of Ru", "note": "The two farthest sites differ by 0.043 eV, or 3% of the largest energy near the fault, so the reference is that uncertain.", "r2SCAN": 0.094, "PBEsol": 0.14, "RPBE": 0.075}, {"member": "S on a site of Ru", "note": "The two farthest sites differ by 0.063 eV, or 4% of the largest energy near the fault, so the reference is that uncertain. The guest lies 0.47 Å off its site at the reference, and not every direction was tried at each site. ", "r2SCAN": -0.462, "PBEsol": -0.379, "RPBE": -0.434}, {"member": "Ca on a site of Ru", "note": "The two farthest sites differ by 0.044 eV, or 3% of the largest energy near the fault, so the reference is that uncertain.", "r2SCAN": -1.35, "PBEsol": -1.331, "RPBE": -1.295}, {"member": "Sc on a site of Ru", "note": "The two farthest sites differ by 0.030 eV, or 4% of the largest energy near the fault, so the reference is that uncertain.", "r2SCAN": -0.847, "PBEsol": -0.859, "RPBE": -0.807}, {"member": "Ti on a site of Ru", "r2SCAN": -0.394, "PBEsol": -0.412, "RPBE": -0.376}, {"member": "V on a site of Ru", "r2SCAN": -0.053, "PBEsol": -0.068, "RPBE": -0.057}, {"member": "Cr on a site of Ru", "note": "The guest's moment differs by over 1 μB between sites, so their energies are of unlike magnetic states. In PBEsol the largest moments at the main sites are 0, 0 and 0 μB, unlike r²SCAN's, so its energies are of another magnetic state. In RPBE the largest moments at the main sites are 0, 0 and 1.73 μB, unlike r²SCAN's, so its energies are of another magnetic state.", "r2SCAN": -0.024, "PBEsol": 0.187, "RPBE": 0.119}, {"member": "Mn on a site of Ru", "note": "In PBEsol the largest moments at the main sites are 1.51, 1.03 and 2.54 μB, unlike r²SCAN's, so its energies are of another magnetic state. In RPBE the largest moments at the main sites are 2.4, 1.96 and 3.02 μB, unlike r²SCAN's, so its energies are of another magnetic state. r²SCAN gave the host's atoms moments of up to 0.21 μB, though it isn't a magnet. It tends to overstate metals' magnetism.", "r2SCAN": -0.142, "PBEsol": 0.119, "RPBE": -0.021}, {"member": "Co on a site of Ru", "note": "In PBEsol the largest moments at the main sites are 0, 0 and 0.84 μB, unlike r²SCAN's, so its energies are of another magnetic state. In RPBE the largest moments at the main sites are 0.58, 0.59 and 1.34 μB, unlike r²SCAN's, so its energies are of another magnetic state.", "r2SCAN": 0.141, "PBEsol": 0.277, "RPBE": 0.183}, {"member": "Ni on a site of Ru", "note": "The two farthest sites differ by 0.029 eV, or 6% of the largest energy near the fault, so the reference is that uncertain.", "r2SCAN": 0.167, "PBEsol": 0.169, "RPBE": 0.117}, {"member": "Cu on a site of Ru", "note": "The two farthest sites differ by 0.036 eV, or 8% of the largest energy near the fault, so the reference is that uncertain.", "r2SCAN": 0.006, "PBEsol": 0.008, "RPBE": -0.036}, {"member": "Zn on a site of Ru", "note": "The two farthest sites differ by 0.037 eV, or 8% of the largest energy near the fault, so the reference is that uncertain.", "r2SCAN": -0.092, "PBEsol": -0.106, "RPBE": -0.133}, {"member": "Ga on a site of Ru", "note": "The two farthest sites differ by 0.036 eV, or 6% of the largest energy near the fault, so the reference is that uncertain.", "r2SCAN": -0.026, "PBEsol": -0.058, "RPBE": -0.066}, {"member": "Ge on a site of Ru", "note": "The two farthest sites differ by 0.036 eV, or 4% of the largest energy near the fault, so the reference is that uncertain.", "r2SCAN": 0.038, "PBEsol": 0.007, "RPBE": 0.0}, {"member": "As on a site of Ru", "note": "The two farthest sites differ by 0.043 eV, or 4% of the largest energy near the fault, so the reference is that uncertain.", "r2SCAN": -0.058, "PBEsol": -0.064, "RPBE": -0.085}, {"member": "Se on a site of Ru", "note": "The two farthest sites differ by 0.060 eV, or 5% of the largest energy near the fault, so the reference is that uncertain.", "r2SCAN": -0.401, "PBEsol": -0.359, "RPBE": -0.399}, {"member": "Y on a site of Ru", "note": "The two farthest sites differ by 0.036 eV, or 2% of the largest energy near the fault, so the reference is that uncertain.", "r2SCAN": -1.509, "PBEsol": -1.499, "RPBE": -1.414}, {"member": "Zr on a site of Ru", "r2SCAN": -1.05, "PBEsol": -1.063, "RPBE": -0.967}, {"member": "Nb on a site of Ru", "note": "r²SCAN in VASP gave no result, as its run crashed, or ran out of time or memory.", "r2SCAN": -0.611, "PBEsol": -0.633, "RPBE": -0.55}, {"member": "Mo on a site of Ru", "r2SCAN": -0.265, "PBEsol": -0.287, "RPBE": -0.231}, {"member": "Rh on a site of Ru", "r2SCAN": -0.083, "PBEsol": -0.069, "RPBE": -0.085}, {"member": "Pd on a site of Ru", "r2SCAN": -0.287, "PBEsol": -0.258, "RPBE": -0.282}, {"member": "Ag on a site of Ru", "note": "The two farthest sites differ by 0.034 eV, or 6% of the largest energy near the fault, so the reference is that uncertain.", "r2SCAN": -0.525, "PBEsol": -0.493, "RPBE": -0.516}, {"member": "Cd on a site of Ru", "note": "The two farthest sites differ by 0.036 eV, or 6% of the largest energy near the fault, so the reference is that uncertain.", "r2SCAN": -0.645, "PBEsol": -0.635, "RPBE": -0.639}, {"member": "In on a site of Ru", "note": "The two farthest sites differ by 0.035 eV, or 6% of the largest energy near the fault, so the reference is that uncertain.", "r2SCAN": -0.596, "PBEsol": -0.615, "RPBE": -0.593}, {"member": "Sn on a site of Ru", "note": "The two farthest sites differ by 0.033 eV, or 7% of the largest energy near the fault, so the reference is that uncertain.", "r2SCAN": -0.476, "PBEsol": -0.513, "RPBE": -0.476}, {"member": "Sb on a site of Ru", "note": "The two farthest sites differ by 0.033 eV, or 8% of the largest energy near the fault, so the reference is that uncertain.", "r2SCAN": -0.397, "PBEsol": -0.434, "RPBE": -0.398}, {"member": "Te on a site of Ru", "note": "The two farthest sites differ by 0.037 eV, or 7% of the largest energy near the fault, so the reference is that uncertain.", "r2SCAN": -0.448, "PBEsol": -0.471, "RPBE": -0.45}, {"member": "Hf on a site of Ru", "r2SCAN": -0.911, "PBEsol": -0.946, "RPBE": -0.867}, {"member": "Ta on a site of Ru", "r2SCAN": -0.542, "PBEsol": -0.583, "RPBE": -0.502}, {"member": "W on a site of Ru", "r2SCAN": -0.214, "PBEsol": -0.256, "RPBE": -0.187}, {"member": "Re on a site of Ru", "r2SCAN": 0.008, "PBEsol": -0.025, "RPBE": 0.023}, {"member": "Os on a site of Ru", "r2SCAN": 0.094, "PBEsol": 0.076, "RPBE": 0.102}, {"member": "Ir on a site of Ru", "r2SCAN": 0.033, "PBEsol": 0.032, "RPBE": 0.04}, {"member": "Pt on a site of Ru", "r2SCAN": -0.169, "PBEsol": -0.153, "RPBE": -0.157}, {"member": "Pb on a site of Ru", "note": "The two farthest sites differ by 0.035 eV, or 5% of the largest energy near the fault, so the reference is that uncertain.", "r2SCAN": -0.774, "PBEsol": -0.794, "RPBE": -0.761}], "agreement": {"margin": 0.01, "all methods": {"on_each_member's_sign": {"agree": 37, "disagree": 3, "too_close_to_tell": 2}, "on_each_pair's_order": {"agree": 799, "disagree": 35, "too_close_to_tell": 27}}, "PBEsol against r2SCAN": {"on_each_member's_sign": {"agree": 37, "disagree": 2, "too_close_to_tell": 3}, "on_each_pair's_order": {"agree": 804, "disagree": 29, "too_close_to_tell": 28}, "mean_difference": 0.00724, "mean_absolute_difference_as_percent_of_the_mean_size": 10.3, "mean_absolute_difference_in_changes_between_members_as_percent_of_their_mean_size": 12.5}, "RPBE against r2SCAN": {"on_each_member's_sign": {"agree": 38, "disagree": 1, "too_close_to_tell": 3}, "on_each_pair's_order": {"agree": 822, "disagree": 19, "too_close_to_tell": 20}, "mean_difference": 0.0135, "mean_absolute_difference_as_percent_of_the_mean_size": 8.3, "mean_absolute_difference_in_changes_between_members_as_percent_of_their_mean_size": 10.1}}}]}